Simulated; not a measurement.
{"material": "Fm-3m SrF₂(111) on Fmmm Cs₂P₃(111)", "family": "junctions of semiconductors and insulators", "design": {"substrate": "Cs2P3", "film": "SrF2", "fit": 1}, "method": "One abrupt interface between two stoichiometric slabs in vacuum, at 0 K, with the film strained to the substrate. Indices are on the axes of each space group's standard setting. Each crystal was relaxed beforehand in r²SCAN+rVV10 in VASP. The learned potential PET-MAD ranked its faces and endings, and with D3 chose the arrangement, and but for magnetic metals and some other magnets set the film's thinning and inner displacements and each slab's far face, which DFT holds as they are. r²SCAN+rVV10 in our DFT code (PAW, 480 eV, dipole correction) relaxed up to 6 Å on each side of the interface, and the same atoms of each slab alone, for up to three pairs of endings. The values are those of the pair with the highest work of separation less the cost of its two cuts, which is the potential's less what the bare slabs gain in DFT. Band edges are those of the unstrained bulk crystals in HSE06, plus any spin–orbit shift from r²SCAN in VASP, lined up by the atoms' potentials in each slab's middle, and followed to the interface along any field there.", "check_against_measurements": {"summary": "The valence offsets were compared with published measurements on 103 pairs, whatever face was measured, and the conduction offsets on 40, many of them derived from measured gaps. They were 0.91 and 0.93 eV off (root mean square). Half of the valence offsets were within 0.38 eV, but 19 missed by over 1 eV, and the worst by 3.9 eV. Sorted afterwards, those with a face that is said to be made neutral by a partly filled plane, or with a warning of a field, did no better than predicting no change, and those with a gap of over 6 eV were about 1.2 eV off. The work and the dipole are unchecked. About a fifth of the library was added after this comparison: most of its magnets, ordered alloys and semimetals, every crystal of over 24 atoms, and those with Pr, Nd or a noble gas.", "properties": {"valence offset": {"bar": "missed, with a mean error in a change of 0.92 eV, against a bar of 0.35 and 1.76 for predicting no change", "least_change_taken_as_resolved": "0.95 eV"}, "conduction offset": {"bar": "missed, with a mean error in a change of 0.70 eV, against a bar of 0.35 and 1.42 for predicting no change", "least_change_taken_as_resolved": "0.95 eV"}}}, "known_limit": "Our DFT code often warns that a k-mesh, which is shifted off Γ, lacks the crystal's symmetry. For 107 bulk crystals with that warning, the HSE06 gaps were within 0.1 eV of VASP's. Its effect on the slabs is untested.", "warnings": ["Nothing tests how far the two crystals would react in time, or whether this interface could be grown. Other faces, endings or oxygen contents can give very different values."], "substrate": {"formula": "Cs2P3", "space_group": "Fmmm", "lattice_lengths_A": [9.42, 9.976, 14.971], "face": "(111)", "cells_in_the_ending": 1, "outer_planes_before_relaxing": "Cs₂P, P₂ at 1.0 Å, P₂ at 2.6 Å", "on_the_relaxed_bare_face": "each element's outermost atom lies at a depth of 0.0 Å for Cs and 0.0 Å for P", "hse06_gap_eV": 1.39, "r2scan_rvv10_gap_without_spin_orbit_coupling_eV": 1.02, "spin_orbit_coupling_included": true, "bare_ionisation_energy_eV": 2.68, "bare_electron_affinity_eV": 1.29}, "film": {"formula": "SrF2", "space_group": "Fm-3m", "lattice_lengths_A": [5.774, 5.774, 5.774], "face": "(111)", "cells_in_the_ending": 1, "outer_planes_before_relaxing": "F, Sr at 0.8 Å, F at 1.7 Å", "on_the_relaxed_bare_face": "each element's outermost atom lies at a depth of 0.0 Å for F and 0.8 Å for Sr", "note": "The lattice lengths are the unstrained crystal's, and the bare levels the strained film's.", "hse06_gap_eV": 9.07, "r2scan_rvv10_gap_without_spin_orbit_coupling_eV": 7.5, "spin_orbit_coupling_included": true, "bare_ionisation_energy_eV": 9.55, "bare_electron_affinity_eV": 0.48}, "fit": "8 cells of SrF₂(111) on 2 of Cs₂P₃(111), with [1-21] along [1-10], in 112.9 Å² and 224 atoms; the film is strained by +1.2% and −3.3% in the plane and +1.2% along its normal", "values": {"valence_offset_eV": -6.48, "conduction_offset_eV": 1.21, "work_of_separation_J_per_m2": 0.25, "shortest_distance_across_A": 3.0, "interface_dipole_eV": 0.39, "alignment": "straddling (type I), with the lower conduction edge in Cs₂P₃ and the higher valence edge in Cs₂P₃"}, "standard_errors": {}, "definitions": {"valence_offset_eV": "The film's valence edge less the substrate's.", "conduction_offset_eV": "The film's conduction edge less the substrate's.", "work_of_separation_J_per_m2": "The energy to part the interface into two relaxed slabs, with the film still strained.", "shortest_distance_across_A": "The shortest distance between an atom of the substrate and one of the film.", "interface_dipole_eV": "How far joining raises the film's levels against the substrate's, from where a common vacuum level puts them."}, "search": ["the learned potential PET-MAD, with D3's dispersion, relaxed 32 placings, and has a work of separation of 0.41 J/m² for this one", "Cs₂P₃ ends, before relaxing and in one cell of its face, in Cs₂P, P₂ at 1.0 Å, P₂ at 2.6 Å", "SrF₂ ends, before relaxing and in one cell of its face, in F, Sr at 0.8 Å, F at 1.7 Å"], "other_endings": [], "bonding": "shortest distance across 3.00 Å (F–Cs, the film's atom first); contacts within 1.17 times their covalent radii and 0.7 Å of both atoms' shortest: F–Cs 5.3 per nm² at 3.00–3.36 Å, Sr–P 0.9 per nm² at 3.34 Å, Sr–Cs 1.8 per nm² at 3.79–3.83 Å", "structure": {"cell_A": [[6.86, 0.0, 0.0], [-0.393, 16.463, 0.0], [0.0, 0.0, 57.6]], "symbols": "Cs P Cs P P P P Cs P Cs Cs P Cs P P P P Cs P Cs Cs P Cs P P P P Cs P Cs Cs P Cs P P P P Cs P Cs Cs P Cs P P P P Cs P Cs Cs P Cs P P P P Cs P Cs Cs P Cs P P P P Cs P Cs Cs P Cs P P P P Cs P Cs F Sr F F Sr F F Sr F F Sr F F Sr F F Sr F F Sr F F Sr F F Sr F F Sr F F Sr F F Sr F F Sr F F Sr F F Sr F F Sr F F Sr F F Sr F F Sr F F Sr F F Sr F F Sr F F Sr F F Sr F F Sr F F Sr F F Sr F F Sr F F Sr F F Sr F F Sr F F Sr F F Sr F F Sr F F Sr F F Sr F F Sr F F Sr F F Sr F F Sr F F Sr F F Sr F F Sr F F Sr F F Sr F F Sr F F Sr F F Sr F", "substrate_atoms": 80, "positions_from_the_learned_potential_A": [[3.48, 2.45, 7.04], [0.0, 1.28, 7.19], [5.48, 6.58, 7.44], [2.0, 7.98, 8.03], [-0.02, 3.25, 8.02], [4.33, 0.21, 9.68], [5.6, 3.7, 9.72], [2.17, 5.14, 10.45], [4.32, 2.18, 10.55], [0.84, 0.96, 10.7], [0.36, 7.94, 13.31], [3.72, 6.71, 13.43], [5.88, 3.72, 13.54], [2.45, 5.16, 14.2], [0.49, 0.43, 14.32], [1.18, 5.59, 15.88], [6.07, 0.85, 16.0], [2.64, 2.3, 16.66], [1.18, 7.54, 16.77], [4.54, 6.3, 16.89], [0.75, 5.09, 19.53], [4.11, 3.86, 19.66], [6.27, 0.87, 19.77], [2.84, 2.31, 20.43], [4.11, 5.81, 20.55], [1.57, 2.74, 22.11], [2.84, 6.24, 22.22], [6.27, 7.68, 22.88], [1.57, 4.69, 23.0], [4.93, 3.45, 23.12], [1.22, 2.23, 25.73], [4.6, 0.98, 25.84], [3.06, 6.26, 26.03], [6.46, 7.68, 26.71], [4.62, 2.94, 26.68], [5.19, 8.11, 28.39], [3.34, 3.43, 28.31], [6.64, 4.85, 29.22], [2.16, 1.9, 29.22], [5.5, 0.7, 29.43], [-0.14, 10.68, 7.04], [3.23, 9.51, 7.19], [1.85, 14.81, 7.44], [5.24, 16.21, 8.03], [3.21, 11.48, 8.02], [0.7, 8.44, 9.68], [1.97, 11.93, 9.72], [5.41, 13.37, 10.45], [0.7, 10.41, 10.55], [4.07, 9.19, 10.7], [3.59, 16.18, 13.31], [0.09, 14.94, 13.43], [2.25, 11.95, 13.54], [5.68, 13.39, 14.2], [3.72, 8.66, 14.32], [4.41, 13.82, 15.88], [2.45, 9.09, 16.0], [5.88, 10.53, 16.66], [4.41, 15.77, 16.77], [0.91, 14.53, 16.89], [3.99, 13.33, 19.53], [0.49, 12.09, 19.66], [2.64, 9.1, 19.77], [6.07, 10.54, 20.43], [0.49, 14.04, 20.55], [4.8, 10.97, 22.11], [6.07, 14.47, 22.22], [2.64, 15.91, 22.88], [4.8, 12.92, 23.0], [1.3, 11.69, 23.12], [4.34, 10.43, 25.72], [0.86, 9.21, 25.91], [6.34, 14.47, 26.05], [2.94, 15.94, 26.67], [0.85, 11.15, 26.81], [1.7, 16.42, 28.35], [6.36, 11.61, 28.41], [2.88, 13.07, 29.24], [5.09, 10.09, 29.19], [1.68, 8.82, 29.53], [2.58, 6.04, 50.56], [3.67, 8.1, 49.71], [4.84, 6.05, 48.85], [3.7, 8.09, 47.22], [4.87, 6.04, 46.36], [2.56, 6.05, 45.5], [4.89, 6.03, 43.84], [2.58, 6.04, 42.98], [3.66, 8.11, 42.12], [2.6, 6.03, 40.47], [3.68, 8.1, 39.61], [4.85, 6.05, 38.75], [3.7, 8.09, 37.09], [4.87, 6.06, 36.29], [2.57, 6.04, 35.36], [4.91, 6.05, 33.72], [2.59, 6.03, 32.94], [3.59, 8.1, 31.97], [2.49, 10.15, 50.56], [3.57, 12.22, 49.71], [4.75, 10.17, 48.85], [3.6, 12.2, 47.22], [4.77, 10.16, 46.36], [2.47, 10.17, 45.5], [4.79, 10.14, 43.84], [2.48, 10.16, 42.98], [3.56, 12.22, 42.12], [2.5, 10.14, 40.47], [3.58, 12.21, 39.61], [4.75, 10.17, 38.75], [3.6, 12.2, 37.09], [4.78, 10.16, 36.28], [2.48, 10.16, 35.39], [4.84, 10.15, 33.69], [2.52, 10.17, 33.0], [3.55, 12.26, 31.95], [5.97, 8.1, 50.56], [0.19, 10.16, 49.71], [1.36, 8.11, 48.85], [0.22, 10.14, 47.22], [1.39, 8.1, 46.36], [5.94, 8.11, 45.5], [1.41, 8.09, 43.84], [5.96, 8.1, 42.98], [0.18, 10.17, 42.12], [5.98, 8.09, 40.47], [0.2, 10.16, 39.61], [1.37, 8.11, 38.75], [0.22, 10.14, 37.09], [1.38, 8.09, 36.28], [5.94, 8.12, 35.33], [1.39, 8.07, 33.72], [5.94, 8.11, 32.86], [0.33, 10.11, 31.97], [2.39, 14.27, 50.56], [3.47, 16.33, 49.71], [4.65, 14.28, 48.85], [3.5, 16.32, 47.22], [4.67, 14.27, 46.36], [2.37, 14.28, 45.5], [4.69, 14.26, 43.84], [2.39, 14.27, 42.98], [3.46, 16.34, 42.12], [2.4, 14.26, 40.47], [3.48, 16.33, 39.61], [4.65, 14.28, 38.75], [3.5, 16.32, 37.09], [4.68, 14.25, 36.29], [2.37, 14.3, 35.38], [4.71, 14.22, 33.74], [2.39, 14.31, 32.97], [3.57, 16.27, 31.92], [5.87, 12.21, 50.56], [0.09, 14.27, 49.71], [1.27, 12.23, 48.85], [0.12, 14.26, 47.22], [1.29, 12.21, 46.36], [5.85, 12.22, 45.5], [1.31, 12.2, 43.84], [5.87, 12.21, 42.98], [0.08, 14.28, 42.12], [5.88, 12.2, 40.47], [0.1, 14.27, 39.61], [1.27, 12.22, 38.75], [0.12, 14.26, 37.09], [1.28, 12.22, 36.29], [5.86, 12.21, 35.33], [1.33, 12.21, 33.73], [5.9, 12.2, 32.84], [0.13, 14.28, 31.98], [2.68, 1.92, 50.56], [3.77, 3.98, 49.71], [4.94, 1.94, 48.85], [3.8, 3.97, 47.22], [4.97, 1.92, 46.36], [2.66, 1.93, 45.5], [4.99, 1.91, 43.84], [2.68, 1.92, 42.98], [3.76, 3.99, 42.12], [2.7, 1.91, 40.47], [3.78, 3.98, 39.61], [4.95, 1.93, 38.75], [3.79, 3.97, 37.09], [4.94, 1.92, 36.28], [2.64, 1.95, 35.32], [4.93, 1.88, 33.74], [2.64, 1.94, 32.78], [3.81, 4.02, 32.0], [5.77, 16.33, 50.56], [0.39, 1.93, 49.71], [1.17, 16.34, 48.85], [0.41, 1.91, 47.22], [1.19, 16.33, 46.36], [5.75, 16.34, 45.5], [1.21, 16.32, 43.84], [5.77, 16.33, 42.98], [0.38, 1.93, 42.12], [5.79, 16.32, 40.47], [0.39, 1.92, 39.61], [1.17, 16.34, 38.75], [0.41, 1.91, 37.09], [1.2, 16.35, 36.29], [5.75, 16.33, 35.41], [1.24, 16.35, 33.71], [5.78, 16.3, 33.02], [0.23, 1.91, 32.0], [6.06, 3.98, 50.56], [0.29, 6.04, 49.71], [1.46, 4.0, 48.85], [0.32, 6.03, 47.22], [1.49, 3.98, 46.36], [6.04, 3.99, 45.5], [1.51, 3.97, 43.84], [6.06, 3.98, 42.98], [0.28, 6.05, 42.12], [6.08, 3.97, 40.47], [0.3, 6.04, 39.61], [1.47, 3.99, 38.75], [0.31, 6.03, 37.09], [1.49, 3.97, 36.28], [6.03, 3.99, 35.4], [1.49, 3.96, 33.69], [6.02, 3.96, 33.01], [0.31, 6.03, 31.85]], "relaxed_positions_A": [[3.48, 2.45, 7.04], [0.0, 1.28, 7.19], [5.48, 6.58, 7.44], [2.0, 7.98, 8.03], [-0.02, 3.25, 8.02], [4.33, 0.21, 9.68], [5.6, 3.7, 9.72], [2.17, 5.14, 10.45], [4.32, 2.18, 10.55], [0.84, 0.96, 10.7], [0.36, 7.94, 13.31], [3.72, 6.71, 13.43], [5.88, 3.72, 13.54], [2.45, 5.16, 14.2], [0.49, 0.43, 14.32], [1.18, 5.59, 15.88], [6.07, 0.85, 16.0], [2.64, 2.3, 16.66], [1.18, 7.54, 16.77], [4.54, 6.3, 16.89], [0.75, 5.09, 19.53], [4.11, 3.86, 19.66], [6.27, 0.87, 19.77], [2.84, 2.31, 20.43], [4.11, 5.81, 20.55], [1.57, 2.74, 22.11], [2.84, 6.24, 22.22], [6.27, 7.68, 22.88], [1.57, 4.69, 23.0], [4.93, 3.45, 23.12], [1.24, 2.22, 25.76], [4.57, 1.01, 25.83], [3.03, 6.28, 25.97], [6.39, 7.71, 26.74], [4.61, 2.98, 26.69], [5.18, 8.1, 28.49], [3.34, 3.49, 28.34], [6.68, 4.86, 28.99], [2.16, 1.94, 29.25], [5.47, 0.74, 29.25], [-0.14, 10.68, 7.04], [3.23, 9.51, 7.19], [1.85, 14.81, 7.44], [5.24, 16.21, 8.03], [3.21, 11.48, 8.02], [0.7, 8.44, 9.68], [1.97, 11.93, 9.72], [5.41, 13.37, 10.45], [0.7, 10.41, 10.55], [4.07, 9.19, 10.7], [3.59, 16.18, 13.31], [0.09, 14.94, 13.43], [2.25, 11.95, 13.54], [5.68, 13.39, 14.2], [3.72, 8.66, 14.32], [4.41, 13.82, 15.88], [2.45, 9.09, 16.0], [5.88, 10.53, 16.66], [4.41, 15.77, 16.77], [0.91, 14.53, 16.89], [3.99, 13.33, 19.53], [0.49, 12.09, 19.66], [2.64, 9.1, 19.77], [6.07, 10.54, 20.43], [0.49, 14.04, 20.55], [4.8, 10.97, 22.11], [6.07, 14.47, 22.22], [2.64, 15.91, 22.88], [4.8, 12.92, 23.0], [1.3, 11.69, 23.12], [4.34, 10.44, 25.81], [0.85, 9.24, 25.97], [6.33, 14.51, 26.0], [2.95, 15.94, 26.72], [0.76, 11.22, 26.82], [1.68, 16.43, 28.4], [6.36, 11.63, 28.53], [2.9, 13.07, 29.02], [5.09, 10.09, 29.32], [1.66, 8.87, 29.33], [2.58, 6.03, 50.4], [3.67, 8.09, 49.55], [4.84, 6.05, 48.69], [3.7, 8.08, 47.06], [4.87, 6.03, 46.2], [2.56, 6.05, 45.34], [4.89, 6.02, 43.68], [2.58, 6.04, 42.83], [3.66, 8.1, 41.97], [2.6, 6.02, 40.31], [3.68, 8.09, 39.45], [4.85, 6.05, 38.6], [3.69, 8.08, 36.94], [4.87, 6.05, 36.09], [2.57, 6.04, 35.22], [4.92, 6.06, 33.59], [2.59, 6.01, 32.76], [3.57, 8.08, 31.91], [2.49, 10.15, 50.4], [3.57, 12.21, 49.55], [4.74, 10.16, 48.69], [3.6, 12.2, 47.06], [4.77, 10.15, 46.2], [2.46, 10.16, 45.34], [4.79, 10.14, 43.68], [2.48, 10.15, 42.83], [3.56, 12.22, 41.97], [2.5, 10.14, 40.31], [3.58, 12.21, 39.45], [4.75, 10.16, 38.6], [3.6, 12.2, 36.94], [4.79, 10.15, 36.08], [2.48, 10.16, 35.24], [4.85, 10.14, 33.57], [2.55, 10.17, 32.82], [3.54, 12.29, 31.85], [5.96, 8.09, 50.4], [0.19, 10.15, 49.55], [1.36, 8.11, 48.69], [0.22, 10.14, 47.06], [1.39, 8.09, 46.2], [5.94, 8.1, 45.34], [1.41, 8.08, 43.68], [5.96, 8.09, 42.83], [0.18, 10.16, 41.97], [5.98, 8.08, 40.31], [0.2, 10.15, 39.45], [1.37, 8.1, 38.6], [0.22, 10.14, 36.94], [1.37, 8.08, 36.07], [5.93, 8.11, 35.19], [1.38, 8.05, 33.59], [5.95, 8.11, 32.62], [0.35, 10.12, 31.97], [2.39, 14.27, 50.4], [3.47, 16.33, 49.55], [4.65, 14.28, 48.69], [3.5, 16.31, 47.06], [4.67, 14.27, 46.2], [2.37, 14.28, 45.34], [4.69, 14.26, 43.68], [2.39, 14.27, 42.83], [3.46, 16.33, 41.97], [2.4, 14.26, 40.31], [3.48, 16.32, 39.45], [4.65, 14.28, 38.6], [3.5, 16.31, 36.94], [4.68, 14.24, 36.1], [2.37, 14.29, 35.25], [4.71, 14.2, 33.62], [2.39, 14.3, 32.8], [3.57, 16.26, 31.88], [5.87, 12.21, 50.4], [0.09, 14.27, 49.55], [1.27, 12.22, 48.69], [0.12, 14.25, 47.06], [1.29, 12.21, 46.2], [5.85, 12.22, 45.34], [1.31, 12.2, 43.68], [5.86, 12.21, 42.83], [0.08, 14.28, 41.97], [5.88, 12.2, 40.31], [0.1, 14.27, 39.45], [1.27, 12.22, 38.6], [0.12, 14.26, 36.94], [1.28, 12.21, 36.09], [5.86, 12.2, 35.19], [1.34, 12.21, 33.61], [5.92, 12.17, 32.62], [0.11, 14.29, 31.92], [2.68, 1.92, 50.4], [3.77, 3.98, 49.55], [4.94, 1.93, 48.69], [3.79, 3.96, 47.06], [4.97, 1.92, 46.2], [2.66, 1.93, 45.34], [4.98, 1.91, 43.68], [2.68, 1.92, 42.83], [3.75, 3.99, 41.97], [2.7, 1.91, 40.31], [3.77, 3.98, 39.45], [4.95, 1.93, 38.6], [3.79, 3.97, 36.94], [4.94, 1.92, 36.09], [2.64, 1.94, 35.21], [4.93, 1.88, 33.62], [2.66, 1.91, 32.56], [3.79, 4.02, 31.97], [5.77, 16.32, 50.4], [0.38, 1.92, 49.55], [1.17, 16.34, 48.69], [0.41, 1.91, 47.06], [1.19, 16.32, 46.2], [5.75, 16.33, 45.34], [1.21, 16.31, 43.68], [5.77, 16.32, 42.83], [0.37, 1.93, 41.97], [5.78, 16.31, 40.31], [0.39, 1.92, 39.45], [1.17, 16.33, 38.6], [0.41, 1.91, 36.94], [1.21, 16.35, 36.1], [5.75, 16.32, 35.27], [1.25, 16.34, 33.6], [5.79, 16.29, 32.86], [0.23, 1.9, 31.96], [6.06, 3.98, 50.4], [0.29, 6.04, 49.55], [1.46, 3.99, 48.69], [0.31, 6.02, 47.06], [1.49, 3.98, 46.2], [6.04, 3.99, 45.34], [1.51, 3.97, 43.68], [6.06, 3.98, 42.83], [0.28, 6.05, 41.97], [6.08, 3.97, 40.31], [0.3, 6.04, 39.45], [1.47, 3.99, 38.6], [0.31, 6.02, 36.94], [1.5, 3.96, 36.08], [6.03, 3.99, 35.26], [1.49, 3.95, 33.58], [6.03, 3.95, 32.83], [0.3, 5.98, 31.77]], "largest_force_eV_per_A": 0.069}, "run_times": ["structure search with the learned potential PET-MAD and D3 (224 atoms): 600 s on 16 vCPUs (AMD EPYC).", "r²SCAN+rVV10 potentials and edges of a bulk crystal in our DFT code, 2 runs (3 to 10 atoms): 7 to 8 s each on 16 vCPUs (AMD EPYC, Intel Xeon).", "HSE06 band edges of a bulk crystal in our DFT code, 2 runs (3 to 10 atoms): 9 to 12 s each on 16 vCPUs (Intel Xeon).", "r²SCAN+rVV10 relaxation of a slab in our DFT code, 3 runs (80 to 224 atoms): 60 to 1,281 s each on 16 vCPUs (AMD EPYC).", "r²SCAN+rVV10 single point of a slab in our DFT code (224 atoms): 219 s on 60 vCPUs (AMD EPYC).", "r²SCAN+rVV10 single point of a slab in our DFT code, 2 runs (80 to 144 atoms): 100 to 141 s each on 16 vCPUs (AMD EPYC, Intel Xeon)."]}